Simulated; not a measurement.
{"material": "P6₃/mmc NiSb(10-10) on C2/c YNbO₄(010)", "family": "metals on semiconductors and insulators", "design": {"substrate": "YNbO4", "film": "NiSb", "fit": 1}, "method": "One abrupt interface between two stoichiometric slabs in vacuum, at 0 K, with the film strained to the substrate. Indices are on the axes of each space group's standard setting. Each crystal was relaxed beforehand in r²SCAN+rVV10 in VASP. The learned potential PET-MAD ranked its faces and endings, and with D3 chose the arrangement, and but for magnetic metals and some other magnets set the film's thinning and inner displacements and each slab's far face, which DFT holds as they are. r²SCAN+rVV10 in our DFT code (PAW, 480 eV, dipole correction) relaxed up to 6 Å on each side of the interface, and the same atoms of each slab alone, for up to three pairs of endings. The values are those of the pair with the highest work of separation less the cost of its two cuts, which is the potential's less what the bare slabs gain in DFT. Band edges are those of the unstrained bulk crystals in HSE06, plus any spin–orbit shift from r²SCAN in VASP, lined up by the atoms' potentials in each slab's middle, and followed to the interface along any field there.", "check_against_measurements": {"summary": "The barriers were compared with published measurements on 249 pairs, whatever face was measured and with a pair's two barriers related by its measured gap, and were 0.45 eV off for electrons and 0.53 for holes (root mean square), with the largest misses on wide gaps. Their differences between two substrates under one metal beat predicting none, though for electrons only narrowly without the gaps of over 5 eV, but those between two metals on one substrate didn't: they were 0.44 eV off against 0.38, though 70% of those measured at 0.2 eV or more had the right sign. The works were compared with those of 62 pairs, mostly from liquid drops on ceramics or glass and then raised by 28% (the median by which the solid metals' calculated surface energies exceed their liquids' measured surface tensions), and were 0.76 J/m² too high on average, most of all on nitrides, SiC and diamond, and their differences were worse than predicting none (1.04 against 0.54 J/m²). The dipole is unchecked. Where two metals' barriers were calculated to differ by 0.65 eV or more, the measured difference was typically a third of that, so a ranking of metals is the calculation's, and may not hold in real contacts. The 25 electron barriers that were calculated at 0.6 eV or less, with 1.5 eV or more for holes, were 0.5 eV too low on average. About a fifth of the library was added after this comparison: most of its magnets, ordered alloys and semimetals, every crystal of over 24 atoms, and those with Pr, Nd or a noble gas. Eleven electron barriers with those metals, seven of them Cr's, were then 0.77 eV off, or 0.43 without Cr on BN, which was 2.2 eV too low. Three more were stopped unfinished.", "properties": {"electron barrier": {"bar": "missed, with an error in a change of substrate of 0.63 eV, against a bar of 0.40 and 1.31 for predicting no change", "least_change_taken_as_resolved": "0.65 eV"}, "hole barrier": {"bar": "missed, with an error in a change of substrate of 0.80 eV, against a bar of 0.40 and 1.71 for predicting no change", "least_change_taken_as_resolved": "0.8 eV"}}, "failed": {"a barrier's change between two metals on one substrate": "an error of 0.44 eV, against a bar of 0.40 and 0.38 for predicting no change", "work of separation": "an error in a change of 1.04 J/m², against a bar of 0.45 and 0.54 for predicting no change"}}, "known_limit": "Against measurements of liquid metals on crystals with a gap, this method's works of separation did worse than predicting no change. They are those of ideal, clean faces, and can be many times the measured ones, above all on diamond, SiC and nitrides. Our DFT code often warns that a k-mesh, which is shifted off Γ, lacks the crystal's symmetry. For 107 bulk crystals with that warning, the HSE06 gaps were within 0.1 eV of VASP's. Its effect on the slabs is untested.", "warnings": ["Nothing tests how far the two crystals would react in time, or whether this interface could be grown. Other faces, endings or oxygen contents can give very different values."], "substrate": {"formula": "YNbO4", "space_group": "C2/c", "lattice_lengths_A": [7.042, 10.927, 5.073], "face": "(010)", "cells_in_the_ending": 1, "outer_planes_before_relaxing": "O₂, YNb at 1.0 Å, O₂ at 2.0 Å, O₂ at 2.7 Å", "on_the_relaxed_bare_face": "each element's outermost atom lies at a depth of 0.0 Å for O, 1.0 Å for Y and 1.1 Å for Nb", "hse06_gap_eV": 5.18, "r2scan_rvv10_gap_without_spin_orbit_coupling_eV": 4.1, "spin_orbit_coupling_included": true, "bare_ionisation_energy_eV": 8.47, "bare_electron_affinity_eV": 3.29}, "film": {"formula": "NiSb", "space_group": "P6_3/mmc", "lattice_lengths_A": [3.915, 3.915, 5.102], "face": "(10-10)", "cells_in_the_ending": 1, "outer_planes_before_relaxing": "Sb, Ni₂ at 1.1 Å, Sb at 2.3 Å", "on_the_relaxed_bare_face": "each element's outermost atom lies at a depth of 0.0 Å for Sb and 1.2 Å for Ni", "note": "The lattice lengths are the unstrained crystal's, and the bare levels the strained film's.", "bare_work_function_eV": 4.78}, "fit": "4 cells of NiSb(10-10) on 3 of YNbO₄(010), with [1-210] along [102], in 80.2 Å² and 208 atoms; the film is strained by +4.1% and −3.6% in the plane and +0.0% along its normal", "values": {"electron_barrier_eV": 1.63, "hole_barrier_eV": 3.55, "work_of_separation_J_per_m2": 0.34, "shortest_distance_across_A": 3.12, "interface_dipole_eV": -0.14}, "standard_errors": {}, "definitions": {"electron_barrier_eV": "The substrate's conduction edge less the Fermi level.", "hole_barrier_eV": "The Fermi level less the substrate's valence edge.", "work_of_separation_J_per_m2": "The energy to part the interface into two relaxed slabs, with the film still strained.", "shortest_distance_across_A": "The shortest distance between an atom of the substrate and one of the film.", "interface_dipole_eV": "How far joining raises the film's levels against the substrate's, from where a common vacuum level puts them."}, "search": ["the learned potential PET-MAD, with D3's dispersion, relaxed 32 placings, and has a work of separation of 0.40 J/m² for this one", "YNbO₄ ends, before relaxing and in one cell of its face, in O₂, YNb at 1.0 Å, O₂ at 2.0 Å, O₂ at 2.7 Å", "NiSb ends, before relaxing and in one cell of its face, in Sb, Ni₂ at 1.1 Å, Sb at 2.3 Å"], "other_endings": [], "bonding": "shortest distance across 3.12 Å (Sb–O, the film's atom first); contacts within 1.17 times their covalent radii and 0.7 Å of both atoms' shortest: Sb–Y 2.5 per nm² at 3.82–3.85 Å", "structure": {"cell_A": [[5.474, 5.27, 0.0], [-9.745, 5.27, 0.0], [0.0, 0.0, 50.4]], "symbols": "O O Y Nb O O O O Nb Y O O O O Y Nb O O O O Nb Y O O O O Y Nb O O O O Nb Y O O O O Y Nb O O O O Nb Y O O O O Y Nb O O O O Nb Y O O O O Y Nb O O O O Nb Y O O O O Y Nb O O O O Nb Y O O O O Y Nb O O O O Nb Y O O O O Y Nb O O O O Nb Y O O O O Y Nb O O O O Nb Y O O O O Y Nb O O O O Nb Y O O O O Y Nb O O O O Nb Y O O Sb Ni Ni Sb Sb Ni Ni Sb Sb Ni Ni Sb Sb Ni Ni Sb Sb Ni Ni Sb Sb Ni Ni Sb Sb Ni Ni Sb Sb Ni Ni Sb Sb Ni Ni Sb Sb Ni Ni Sb Sb Ni Ni Sb Sb Ni Ni Sb Sb Ni Ni Sb Sb Ni Ni Sb Sb Ni Ni Sb Sb Ni Ni Sb", "substrate_atoms": 144, "positions_from_the_learned_potential_A": [[-4.92, 4.18, 7.43], [-1.88, 6.37, 7.43], [-3.2, 7.91, 8.42], [-5.94, 5.27, 8.48], [-7.16, 4.0, 9.31], [0.36, 6.53, 9.31], [-2.23, 6.58, 10.12], [-4.17, 9.23, 10.12], [-3.4, 5.27, 10.89], [-0.66, 7.91, 11.14], [-4.61, 6.11, 12.02], [-7.27, 4.43, 12.01], [-2.01, 7.06, 12.9], [-4.4, 8.75, 12.9], [-5.94, 5.27, 13.8], [-3.2, 7.9, 14.04], [-4.36, 6.61, 14.86], [-2.04, 9.2, 14.86], [-4.98, 3.93, 15.55], [-1.83, 6.61, 15.55], [-0.67, 7.9, 16.37], [-3.4, 5.27, 16.62], [-1.86, 8.75, 17.51], [0.53, 7.06, 17.51], [-4.75, 4.43, 18.36], [-2.06, 6.11, 18.36], [-3.2, 7.9, 19.26], [-5.94, 5.27, 19.5], [-7.1, 3.97, 20.32], [0.29, 6.57, 20.32], [-2.24, 6.57, 21.02], [-4.16, 9.24, 21.02], [-3.4, 5.27, 21.84], [-0.67, 7.9, 22.08], [-4.6, 6.11, 22.98], [-7.28, 4.43, 22.98], [-2.0, 7.06, 23.87], [-4.41, 8.76, 23.86], [-5.94, 5.27, 24.72], [-3.2, 7.91, 24.98], [-4.39, 6.61, 25.75], [-2.02, 9.21, 25.78], [-4.91, 3.92, 26.55], [-1.9, 6.63, 26.55], [-0.67, 7.91, 27.33], [-3.41, 5.27, 27.42], [-1.65, 8.97, 28.43], [0.34, 6.85, 28.41], [-4.52, 9.45, 7.43], [-6.95, 6.37, 7.43], [1.47, 2.64, 8.42], [4.21, 5.27, 8.48], [2.98, 4.0, 9.31], [-4.71, 6.53, 9.31], [-7.3, 6.58, 10.12], [0.5, 3.96, 10.12], [-8.48, 5.27, 10.89], [-5.74, 7.91, 11.14], [0.06, 0.84, 12.02], [2.88, 4.43, 12.01], [-7.08, 7.06, 12.9], [0.27, 3.48, 12.9], [4.21, 5.27, 13.8], [1.47, 2.64, 14.04], [0.31, 1.34, 14.86], [2.63, 3.93, 14.86], [-4.58, 9.2, 15.55], [-6.9, 6.61, 15.55], [-5.74, 7.9, 16.37], [-8.48, 5.27, 16.62], [2.81, 3.48, 17.51], [-4.54, 7.06, 17.51], [-4.34, 9.7, 18.36], [-7.13, 6.11, 18.36], [1.47, 2.64, 19.26], [4.21, 5.27, 19.5], [3.05, 3.97, 20.32], [-4.78, 6.57, 20.32], [-7.32, 6.57, 21.02], [0.51, 3.97, 21.02], [-8.48, 5.27, 21.84], [-5.74, 7.9, 22.08], [0.07, 0.84, 22.98], [2.86, 4.43, 22.98], [-7.07, 7.06, 23.88], [0.27, 3.48, 23.88], [4.21, 5.27, 24.73], [1.47, 2.63, 25.0], [0.28, 1.34, 25.8], [2.66, 3.93, 25.79], [-4.51, 9.19, 26.58], [-6.97, 6.63, 26.59], [-5.74, 7.91, 27.36], [-8.48, 5.28, 27.52], [3.01, 3.7, 28.46], [-4.69, 6.82, 28.42], [0.15, 4.18, 7.43], [3.19, 6.37, 7.43], [-3.6, 2.64, 8.42], [-0.87, 5.27, 8.48], [-2.09, 4.0, 9.31], [-0.04, 1.26, 9.31], [2.84, 6.58, 10.12], [-4.57, 3.96, 10.12], [1.67, 5.27, 10.89], [-1.07, 2.64, 11.14], [0.46, 6.11, 12.02], [-2.2, 4.43, 12.01], [-2.41, 1.79, 12.9], [-4.8, 3.48, 12.9], [-0.87, 5.27, 13.8], [-3.6, 2.64, 14.04], [0.71, 6.61, 14.86], [-2.44, 3.93, 14.86], [0.09, 3.93, 15.55], [-2.23, 1.34, 15.55], [-1.07, 2.64, 16.37], [1.67, 5.27, 16.62], [-2.26, 3.48, 17.51], [0.13, 1.79, 17.51], [0.33, 4.43, 18.36], [3.01, 6.11, 18.36], [-3.6, 2.64, 19.26], [-0.87, 5.27, 19.5], [-2.03, 3.97, 20.32], [-0.11, 1.3, 20.32], [2.83, 6.57, 21.02], [-4.56, 3.97, 21.02], [1.67, 5.27, 21.84], [-1.07, 2.64, 22.08], [0.48, 6.11, 22.98], [-2.21, 4.43, 22.98], [-2.4, 1.78, 23.86], [-4.81, 3.48, 23.86], [-0.86, 5.27, 24.71], [-3.61, 2.63, 24.97], [0.69, 6.6, 25.76], [-2.42, 3.93, 25.75], [0.16, 3.91, 26.59], [-2.3, 1.35, 26.57], [-1.08, 2.62, 27.36], [1.67, 5.26, 27.49], [-2.13, 3.72, 28.4], [-0.09, 1.57, 28.47], [-0.03, 1.43, 42.97], [3.25, 6.35, 41.76], [-4.84, 9.69, 41.76], [-5.28, 7.36, 40.82], [4.08, 5.39, 39.58], [1.83, 5.07, 38.5], [-6.15, 8.34, 38.5], [-3.91, 8.68, 37.36], [-0.03, 1.44, 36.27], [3.21, 6.37, 35.14], [-4.79, 9.67, 35.14], [-5.27, 7.35, 34.04], [4.08, 5.38, 32.84], [-0.93, 2.44, 31.9], [-8.86, 5.71, 31.91], [-3.97, 8.78, 30.69], [-0.79, 8.02, 42.97], [-2.99, 7.67, 41.76], [-1.34, 5.73, 41.76], [-1.78, 3.41, 40.82], [-2.16, 6.71, 39.58], [-4.41, 6.38, 38.5], [-2.65, 4.39, 38.5], [-0.41, 4.73, 37.36], [-0.79, 8.02, 36.27], [-3.02, 7.68, 35.12], [-1.3, 5.73, 35.11], [-1.79, 3.43, 34.05], [-2.17, 6.7, 32.77], [-1.73, 9.05, 31.87], [0.15, 6.99, 31.86], [-0.35, 4.65, 30.68], [2.71, 4.07, 42.97], [0.51, 3.72, 41.76], [-7.58, 7.05, 41.76], [-8.02, 4.73, 40.82], [1.34, 2.75, 39.58], [-0.91, 2.43, 38.5], [-8.89, 5.71, 38.5], [-6.65, 6.05, 37.36], [2.71, 4.07, 36.27], [0.47, 3.74, 35.14], [-7.53, 7.04, 35.14], [-8.01, 4.72, 34.05], [1.35, 2.75, 32.85], [1.8, 5.06, 31.89], [-6.12, 8.33, 31.89], [-6.71, 6.11, 30.68], [-3.53, 5.39, 42.97], [-5.73, 5.03, 41.76], [-4.07, 3.1, 41.76], [0.96, 6.04, 40.82], [-4.9, 4.07, 39.58], [-1.68, 9.02, 38.5], [0.09, 7.03, 38.5], [-3.15, 2.09, 37.36], [-3.53, 5.39, 36.27], [-5.76, 5.05, 35.11], [-4.04, 3.1, 35.12], [0.95, 6.05, 34.05], [-4.9, 4.08, 32.77], [-4.47, 6.42, 31.83], [-2.59, 4.35, 31.83], [-3.08, 2.0, 30.69]], "relaxed_positions_A": [[-4.92, 4.18, 7.43], [-1.88, 6.37, 7.43], [-3.2, 7.91, 8.42], [-5.94, 5.27, 8.48], [-7.16, 4.0, 9.31], [0.36, 6.53, 9.31], [-2.23, 6.58, 10.12], [-4.17, 9.23, 10.12], [-3.4, 5.27, 10.89], [-0.66, 7.91, 11.14], [-4.61, 6.11, 12.02], [-7.27, 4.43, 12.01], [-2.01, 7.06, 12.9], [-4.4, 8.75, 12.9], [-5.94, 5.27, 13.8], [-3.2, 7.9, 14.04], [-4.36, 6.61, 14.86], [-2.04, 9.2, 14.86], [-4.98, 3.93, 15.55], [-1.83, 6.61, 15.55], [-0.67, 7.9, 16.37], [-3.4, 5.27, 16.62], [-1.86, 8.75, 17.51], [0.53, 7.06, 17.51], [-4.75, 4.43, 18.36], [-2.06, 6.11, 18.36], [-3.2, 7.9, 19.26], [-5.94, 5.27, 19.5], [-7.1, 3.97, 20.32], [0.29, 6.57, 20.32], [-2.24, 6.57, 21.02], [-4.16, 9.24, 21.02], [-3.4, 5.27, 21.84], [-0.67, 7.9, 22.08], [-4.6, 6.11, 22.98], [-7.28, 4.43, 22.98], [-2.0, 7.06, 23.84], [-4.4, 8.76, 23.84], [-5.95, 5.27, 24.73], [-3.2, 7.91, 24.97], [-4.39, 6.61, 25.73], [-2.02, 9.21, 25.76], [-4.91, 3.91, 26.52], [-1.91, 6.63, 26.52], [-0.67, 7.91, 27.32], [-3.4, 5.27, 27.42], [-1.66, 8.97, 28.41], [0.33, 6.84, 28.4], [-4.52, 9.45, 7.43], [-6.95, 6.37, 7.43], [1.47, 2.64, 8.42], [4.21, 5.27, 8.48], [2.98, 4.0, 9.31], [-4.71, 6.53, 9.31], [-7.3, 6.58, 10.12], [0.5, 3.96, 10.12], [-8.48, 5.27, 10.89], [-5.74, 7.91, 11.14], [0.06, 0.84, 12.02], [2.88, 4.43, 12.01], [-7.08, 7.06, 12.9], [0.27, 3.48, 12.9], [4.21, 5.27, 13.8], [1.47, 2.64, 14.04], [0.31, 1.34, 14.86], [2.63, 3.93, 14.86], [-4.58, 9.2, 15.55], [-6.9, 6.61, 15.55], [-5.74, 7.9, 16.37], [-8.48, 5.27, 16.62], [2.81, 3.48, 17.51], [-4.54, 7.06, 17.51], [-4.34, 9.7, 18.36], [-7.13, 6.11, 18.36], [1.47, 2.64, 19.26], [4.21, 5.27, 19.5], [3.05, 3.97, 20.32], [-4.78, 6.57, 20.32], [-7.32, 6.57, 21.02], [0.51, 3.97, 21.02], [-8.48, 5.27, 21.84], [-5.74, 7.9, 22.08], [0.07, 0.84, 22.98], [2.86, 4.43, 22.98], [-7.08, 7.06, 23.85], [0.27, 3.48, 23.85], [4.21, 5.27, 24.74], [1.47, 2.63, 24.99], [0.28, 1.34, 25.77], [2.66, 3.93, 25.77], [-4.5, 9.19, 26.55], [-6.98, 6.63, 26.56], [-5.74, 7.91, 27.34], [-8.48, 5.28, 27.52], [3.01, 3.7, 28.44], [-4.69, 6.82, 28.39], [0.15, 4.18, 7.43], [3.19, 6.37, 7.43], [-3.6, 2.64, 8.42], [-0.87, 5.27, 8.48], [-2.09, 4.0, 9.31], [-0.04, 1.26, 9.31], [2.84, 6.58, 10.12], [-4.57, 3.96, 10.12], [1.67, 5.27, 10.89], [-1.07, 2.64, 11.14], [0.46, 6.11, 12.02], [-2.2, 4.43, 12.01], [-2.41, 1.79, 12.9], [-4.8, 3.48, 12.9], [-0.87, 5.27, 13.8], [-3.6, 2.64, 14.04], [0.71, 6.61, 14.86], [-2.44, 3.93, 14.86], [0.09, 3.93, 15.55], [-2.23, 1.34, 15.55], [-1.07, 2.64, 16.37], [1.67, 5.27, 16.62], [-2.26, 3.48, 17.51], [0.13, 1.79, 17.51], [0.33, 4.43, 18.36], [3.01, 6.11, 18.36], [-3.6, 2.64, 19.26], [-0.87, 5.27, 19.5], [-2.03, 3.97, 20.32], [-0.11, 1.3, 20.32], [2.83, 6.57, 21.02], [-4.56, 3.97, 21.02], [1.67, 5.27, 21.84], [-1.07, 2.64, 22.08], [0.48, 6.11, 22.98], [-2.21, 4.43, 22.98], [-2.4, 1.78, 23.84], [-4.81, 3.48, 23.84], [-0.86, 5.27, 24.73], [-3.61, 2.63, 24.96], [0.69, 6.6, 25.75], [-2.42, 3.93, 25.73], [0.17, 3.91, 26.56], [-2.31, 1.35, 26.55], [-1.07, 2.63, 27.34], [1.67, 5.26, 27.51], [-2.12, 3.71, 28.38], [-0.08, 1.57, 28.44], [-0.02, 1.43, 43.11], [3.26, 6.35, 41.9], [-4.83, 9.68, 41.9], [-5.27, 7.36, 40.96], [4.09, 5.38, 39.72], [1.84, 5.06, 38.64], [-6.14, 8.34, 38.64], [-3.9, 8.68, 37.5], [-0.02, 1.43, 36.41], [3.22, 6.37, 35.26], [-4.79, 9.67, 35.26], [-5.27, 7.36, 34.16], [4.09, 5.38, 32.92], [-0.93, 2.44, 32.0], [-8.83, 5.69, 32.01], [-3.93, 8.75, 30.79], [-0.78, 8.02, 43.11], [-2.98, 7.66, 41.9], [-1.32, 5.73, 41.9], [-1.77, 3.41, 40.96], [-2.15, 6.7, 39.72], [-4.4, 6.38, 38.64], [-2.64, 4.39, 38.64], [-0.4, 4.73, 37.5], [-0.78, 8.02, 36.41], [-3.02, 7.69, 35.26], [-1.29, 5.71, 35.25], [-1.77, 3.41, 34.15], [-2.16, 6.69, 32.91], [-1.7, 9.02, 31.99], [0.13, 7.03, 31.98], [-0.37, 4.7, 30.79], [2.72, 4.06, 43.11], [0.52, 3.71, 41.9], [-7.57, 7.05, 41.9], [-8.01, 4.72, 40.96], [1.35, 2.75, 39.72], [-0.9, 2.43, 38.64], [-8.88, 5.71, 38.64], [-6.64, 6.04, 37.5], [2.72, 4.07, 36.41], [0.48, 3.74, 35.26], [-7.52, 7.03, 35.26], [-8.0, 4.72, 34.16], [1.36, 2.75, 32.93], [1.79, 5.07, 32.0], [-6.11, 8.32, 31.99], [-6.67, 6.06, 30.79], [-3.52, 5.38, 43.11], [-5.72, 5.03, 41.9], [-4.06, 3.1, 41.9], [0.97, 6.04, 40.96], [-4.89, 4.07, 39.72], [-1.67, 9.02, 38.64], [0.1, 7.02, 38.64], [-3.14, 2.09, 37.5], [-3.52, 5.39, 36.41], [-5.75, 5.06, 35.25], [-4.02, 3.08, 35.26], [0.96, 6.05, 34.16], [-4.88, 4.08, 32.91], [-4.45, 6.41, 31.97], [-2.6, 4.37, 31.95], [-3.11, 2.02, 30.81]], "largest_force_eV_per_A": 0.094}, "run_times": ["structure search with the learned potential PET-MAD and D3 (208 atoms): 302 s on 16 vCPUs (AMD EPYC).", "r²SCAN+rVV10 potentials and edges of a bulk crystal in our DFT code (12 atoms): 5 s on 16 vCPUs (AMD EPYC).", "HSE06 band edges of a bulk crystal in our DFT code (12 atoms): 24 s on 16 vCPUs (Intel Xeon).", "r²SCAN+rVV10 relaxation of a slab in our DFT code, 3 runs (64 to 208 atoms): 59 to 1,349 s each on 16 vCPUs (Intel Xeon).", "r²SCAN+rVV10 single point of a slab in our DFT code (208 atoms): 383 s on 60 vCPUs (Intel Xeon).", "r²SCAN+rVV10 single point of a slab in our DFT code, 2 runs (64 to 144 atoms): 88 to 244 s each on 16 vCPUs (Intel Xeon)."]}